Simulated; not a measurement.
{"formula": "KBa3RhO6", "space_group": "R-3c", "property": "magnetic ground state among collinear orders", "method": {"name": "r²SCAN", "program": "dft", "known_error": "On insulators without a U in our tests, it told rightly whether a magnet has a net moment or is an antiferromagnet in 124 of 135, missed measured ordered moments by 0.4 μB on average, and gave an order to 9 of 22 that really have none. Its competing phases and elements may have used any of our builds. Put on one zero, their energies agreed within 0.13 meV per atom in nine of ten, but about one magnetic run in fifty ended in another state."}, "notes": ["The moments are spins alone, and a site's is that within a sphere whose radius is about 0.4 of its atom's shortest bond. That holds only a third to three quarters of a 4d or 5d ion's spin."], "caution": "Some of these results are doubtful; see the notes after them.", "values": {"magnetic_order": "ferromagnetic", "kind_of_order_is_decided_in_this_method": false, "net_moment_μB_per_formula_unit": 2.0, "magnetisation_T": 0.13, "site_moments_μB": {"Rh": 0.9, "O": [0.2, 0.09]}, "list_of_orders": [{"order": "parallel spins", "energy_meV_per_magnetic_atom": 0}, {"order": "spins opposed in 1/3 of the Rh–Rh pairs at 6.18 Å and 2/3 at 7.17 Å", "energy_meV_per_magnetic_atom": 4.1}, {"order": "spins opposed in half of the Rh–Rh pairs at 6.18 Å and 2/3 at 7.17 Å", "energy_meV_per_magnetic_atom": 6.5}, {"order": "spins opposed in half of the Rh–Rh pairs at 6.18 Å and 1/3 at 7.17 Å", "energy_meV_per_magnetic_atom": 9.1}, {"order": "spins opposed in all of the Rh–Rh pairs at 6.18 Å and none at 7.17 Å", "energy_meV_per_magnetic_atom": 10.3}]}, "structure": {"cell": {"a": 10.055, "c": 12.673}, "sites": [["K", "6a", 0, 0, 0.25], ["Ba", "18e", 0.3613, 0, 0.25], ["Rh", "6b", 0, 0, 0], ["O", "36f", 0.019, 0.1726, 0.4097]], "relaxed_in": "r²SCAN", "starting_structure": "a guess, made by putting other elements into another crystal's structure, and relaxing or resizing it with learned potentials"}, "ground_state": {"method": "r²SCAN", "program": "dft", "energy_above_hull_meV_per_atom": 0}, "notes_on_the_results": {"notes": ["By their coarse meshes of k-points, the list's energies can be several meV off.", "The magnetic order is undecided, since the lowest states are too close to rank with confidence. One of them has opposed spins and no net moment, and the values are for another.", "This is the lowest state found from ten collinear starts. The list's distances and energies, per Rh, are from rougher runs with fewer k-points, on the structure to which parallel spins first relaxed. With the two compared states relaxed and with the full k-points, the best other state lies 0.2 meV per Rh higher. The list leaves out further states, from +9.9 up.", "Parallel spins gain 15.7 meV per Rh on leaving the crystal's symmetry, under which the electrons share a degenerate level's orbitals equally. That comes from filling some of those orbitals rather than others, together with the distortion, and mostly from the filling if the atoms hardly move.", "A distortion to a lower symmetry strains the crystal by up to 0.3% and shifts atoms by up to 0.06 Å, which is averaged out in the structure that is given. Before that averaging, Rh has 6 O (2 at 1.96 and 4 at 2.03 Å).", "Without a U, the gap in r²SCAN of a compound with moments on an open d shell can be several times too narrow.", "The ground state leaves out spin–orbit coupling, which is strong on Rh, and can change or remove the moments, and with them the order and any gap."]}}